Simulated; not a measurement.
{"series": "Selective deposition: each precursor on a layer of SiMe₃(NMe₂) [(dimethylamino)trimethylsilane] on amorphous MoO₃ with 4.1 OH per nm² (a model of molybdenum's native oxide)", "what_changes": "the precursor", "about": "These values are gathered from the members' own records, and the series may have further members that aren't given here. A pair of members is compared in the methods that have both. The methods disagree on it if two put it in opposite orders, each by more than any stated margin, and it's otherwise too close to tell if one is within that margin. Signs are counted likewise. A percentage is null where the mean size is within the margin. Agreement between methods doesn't show that they're right.", "quantities": [{"quantity": "the whole precursor's adsorption energy on the full layer, in eV", "methods_and_checks": ["Plane-wave PAW DFT on slabs in the DFT code. Learned potentials proposed the structures, r²SCAN+rVV10 converged them, and any other method is a single point on those. Energies have no zero-point terms. Each member has the fastest of its searched reactions, by transition-state theory at 250 °C and 10 Pa, so the sort can change along the series. A product can fall back until its by-product leaves, or until a further step uses it up, which is assumed to take a second. An H atom that splits off an arriving molecule on a metal is assumed not to return. The layer is one packing in a small periodic cell, on an ideal slab, and a missing molecule repeats in every cell. A real layer has a range of gaps, and boundaries and dirt, and can spread aside to make room. A co-reactant can also change it, as by hydrolysing a silane's remaining ligands. So these numbers don't say whether a real film grows. No barrier in a layer has been checked against a measurement. Forty cases on layers were searched again, from another seed and with twice the effort. In r²SCAN+rVV10, 76 bound states moved by 0.06 eV on average (5% of the binding), and three were lower by 0.2 to 0.9 eV. 126 reactions' tops moved by 0.15 eV (13% of their mean distance from the gas's level): 12 were lower by 0.2 to 1.3 eV, and 14 higher by 0.2 to 1.0. So the fastest rate at 250 °C moved over a hundredfold on 17 of 75 faces. Both searches share their potentials and their rules for sites, and can miss the same path. These are calculated steps on ideal slabs, and no forecast of whether or where a film grows, even where the methods agree. A rule that we built on such steps called 22 of 50 published cases of selective deposition rightly (44%), where always saying “no selectivity” gets 25."], "members": [{"member": "Hf(NMe₂)₄ [tetrakis(dimethylamido)hafnium]", "r²SCAN+rVV10": -0.81, "rev-vdW-DF2": -0.68, "optB88-vdW": -1.08, "HSE06-D3(BJ)": -0.88}, {"member": "HfCl₄ [hafnium tetrachloride]", "r²SCAN+rVV10": -1.0, "rev-vdW-DF2": -0.76, "optB88-vdW": -1.04, "HSE06-D3(BJ)": -0.94, "ωB97M-V": -1.1}, {"member": "MoCl₅ [molybdenum pentachloride]", "r²SCAN+rVV10": -0.71, "rev-vdW-DF2": -0.6, "optB88-vdW": -0.86, "HSE06-D3(BJ)": -0.35}]}, {"quantity": "the energy of the fastest reaction's top on the full layer, from the reactants, in eV", "methods_and_checks": ["Plane-wave PAW DFT on slabs in the DFT code. Learned potentials proposed the structures, r²SCAN+rVV10 converged them, and any other method is a single point on those. Energies have no zero-point terms. Each member has the fastest of its searched reactions, by transition-state theory at 250 °C and 10 Pa, so the sort can change along the series. A product can fall back until its by-product leaves, or until a further step uses it up, which is assumed to take a second. An H atom that splits off an arriving molecule on a metal is assumed not to return. The layer is one packing in a small periodic cell, on an ideal slab, and a missing molecule repeats in every cell. A real layer has a range of gaps, and boundaries and dirt, and can spread aside to make room. A co-reactant can also change it, as by hydrolysing a silane's remaining ligands. So these numbers don't say whether a real film grows. No barrier in a layer has been checked against a measurement. Forty cases on layers were searched again, from another seed and with twice the effort. In r²SCAN+rVV10, 76 bound states moved by 0.06 eV on average (5% of the binding), and three were lower by 0.2 to 0.9 eV. 126 reactions' tops moved by 0.15 eV (13% of their mean distance from the gas's level): 12 were lower by 0.2 to 1.3 eV, and 14 higher by 0.2 to 1.0. So the fastest rate at 250 °C moved over a hundredfold on 17 of 75 faces. Both searches share their potentials and their rules for sites, and can miss the same path. These are calculated steps on ideal slabs, and no forecast of whether or where a film grows, even where the methods agree. A rule that we built on such steps called 22 of 50 published cases of selective deposition rightly (44%), where always saying “no selectivity” gets 25."], "members": [{"member": "Hf(NMe₂)₄ [tetrakis(dimethylamido)hafnium]", "note": "O–H* + Hf(NMe₂)₄ → O–Hf(NMe₂)₃* + HNMe₂. Its top is a constrained structure, and no saddle.", "rev-vdW-DF2": 0.14, "optB88-vdW": -0.28, "HSE06-D3(BJ)": 0.18}, {"member": "HfCl₄ [hafnium tetrachloride]", "note": "O–H* + HfCl₄ → O–HfCl₃* + HCl. Its top is a constrained structure, and no saddle. Its products apart lie higher still.", "r²SCAN+rVV10": -0.45, "rev-vdW-DF2": -0.26, "optB88-vdW": -0.48, "HSE06-D3(BJ)": -0.52, "ωB97M-V": -0.46}, {"member": "MoCl₅ [molybdenum pentachloride]", "note": "O–H* + MoCl₅ → O–MoCl₄* + HCl. Its top is a constrained structure, and no saddle. Its product has a MoOCl₄ with no bond to the face or the layer. Whether that would stay wasn't calculated. The path was still rising at its top, so the true one may be higher, unless that rise was only the springs' strain. Somewhere on its path other bonds changed too, or an inhibitor was pushed up.", "r²SCAN+rVV10": -0.47, "rev-vdW-DF2": -0.22, "optB88-vdW": -0.46, "HSE06-D3(BJ)": -0.43}]}, {"quantity": "the whole precursor's adsorption energy on the layer with one molecule missing, in eV", "methods_and_checks": ["Plane-wave PAW DFT on slabs in the DFT code. Learned potentials proposed the structures, r²SCAN+rVV10 converged them, and any other method is a single point on those. Energies have no zero-point terms. Each member has the fastest of its searched reactions, by transition-state theory at 250 °C and 10 Pa, so the sort can change along the series. A product can fall back until its by-product leaves, or until a further step uses it up, which is assumed to take a second. An H atom that splits off an arriving molecule on a metal is assumed not to return. The layer is one packing in a small periodic cell, on an ideal slab, and a missing molecule repeats in every cell. A real layer has a range of gaps, and boundaries and dirt, and can spread aside to make room. A co-reactant can also change it, as by hydrolysing a silane's remaining ligands. So these numbers don't say whether a real film grows. No barrier in a layer has been checked against a measurement. Forty cases on layers were searched again, from another seed and with twice the effort. In r²SCAN+rVV10, 76 bound states moved by 0.06 eV on average (5% of the binding), and three were lower by 0.2 to 0.9 eV. 126 reactions' tops moved by 0.15 eV (13% of their mean distance from the gas's level): 12 were lower by 0.2 to 1.3 eV, and 14 higher by 0.2 to 1.0. So the fastest rate at 250 °C moved over a hundredfold on 17 of 75 faces. Both searches share their potentials and their rules for sites, and can miss the same path. These are calculated steps on ideal slabs, and no forecast of whether or where a film grows, even where the methods agree. A rule that we built on such steps called 22 of 50 published cases of selective deposition rightly (44%), where always saying “no selectivity” gets 25."], "members": [{"member": "Hf(NMe₂)₄ [tetrakis(dimethylamido)hafnium]", "r²SCAN+rVV10": -1.55, "rev-vdW-DF2": -1.16, "optB88-vdW": -1.72, "HSE06-D3(BJ)": -1.25}, {"member": "HfCl₄ [hafnium tetrachloride]", "r²SCAN+rVV10": -1.18, "rev-vdW-DF2": -0.97, "optB88-vdW": -1.28, "HSE06-D3(BJ)": -1.09, "ωB97M-V": -1.24}, {"member": "MoCl₅ [molybdenum pentachloride]", "r²SCAN+rVV10": -1.19, "rev-vdW-DF2": -1.03, "optB88-vdW": -1.36, "HSE06-D3(BJ)": -1.26}]}, {"quantity": "the energy of the fastest reaction's top on the layer with one molecule missing, from the reactants, in eV", "methods_and_checks": ["Plane-wave PAW DFT on slabs in the DFT code. Learned potentials proposed the structures, r²SCAN+rVV10 converged them, and any other method is a single point on those. Energies have no zero-point terms. Each member has the fastest of its searched reactions, by transition-state theory at 250 °C and 10 Pa, so the sort can change along the series. A product can fall back until its by-product leaves, or until a further step uses it up, which is assumed to take a second. An H atom that splits off an arriving molecule on a metal is assumed not to return. The layer is one packing in a small periodic cell, on an ideal slab, and a missing molecule repeats in every cell. A real layer has a range of gaps, and boundaries and dirt, and can spread aside to make room. A co-reactant can also change it, as by hydrolysing a silane's remaining ligands. So these numbers don't say whether a real film grows. No barrier in a layer has been checked against a measurement. Forty cases on layers were searched again, from another seed and with twice the effort. In r²SCAN+rVV10, 76 bound states moved by 0.06 eV on average (5% of the binding), and three were lower by 0.2 to 0.9 eV. 126 reactions' tops moved by 0.15 eV (13% of their mean distance from the gas's level): 12 were lower by 0.2 to 1.3 eV, and 14 higher by 0.2 to 1.0. So the fastest rate at 250 °C moved over a hundredfold on 17 of 75 faces. Both searches share their potentials and their rules for sites, and can miss the same path. These are calculated steps on ideal slabs, and no forecast of whether or where a film grows, even where the methods agree. A rule that we built on such steps called 22 of 50 published cases of selective deposition rightly (44%), where always saying “no selectivity” gets 25."], "members": [{"member": "Hf(NMe₂)₄ [tetrakis(dimethylamido)hafnium]", "note": "O–H* + Hf(NMe₂)₄ → O–Hf(NMe₂)₃* + HNMe₂. Its top is a constrained structure, and no saddle.", "r²SCAN+rVV10": -0.95, "rev-vdW-DF2": -0.43, "optB88-vdW": -1.01, "HSE06-D3(BJ)": -0.74}, {"member": "HfCl₄ [hafnium tetrachloride]", "note": "O–H* + HfCl₄ → O–HfCl₃* + HCl.", "r²SCAN+rVV10": -0.49, "rev-vdW-DF2": -0.38, "optB88-vdW": -0.67, "HSE06-D3(BJ)": -0.4, "ωB97M-V": -0.48}, {"member": "MoCl₅ [molybdenum pentachloride]", "note": "O–H* + MoCl₅ → O–MoCl₄* + HCl. Its top is a constrained structure, and no saddle. Its products apart lie higher still.", "r²SCAN+rVV10": -0.54, "rev-vdW-DF2": -0.39, "optB88-vdW": -0.7, "HSE06-D3(BJ)": -0.34}]}]}